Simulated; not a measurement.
{"subject": "a clean grain boundary", "material": "Al3Sc (L12)", "boundary": "Σ9 (111)/(-1-15)[1-10] asymmetric tilt boundary", "method": "Plane-wave PAW DFT in our DFT code, at 0 K, without vibrations or spin–orbit coupling. The cell is a periodic bicrystal of 148 atoms, with two equivalent boundaries about 15 Å apart. r²SCAN relaxed its atoms (to 0.01 eV/Å, from a shaken start in place of the program's test for saddles) and its third vector, with the other two held at r²SCAN's bulk lattice. The boundary's energy is the bicrystal's excess over the perfect crystal, on the same k-points in the plane. The work of separation is the energy to part one boundary into two faces in the same repeat, so it has no plastic work and no larger reconstruction. The faces are as the cut leaves them, and may keep part of the boundary. r²SCAN relaxed the faces on a coarser mesh, and their energy is on the bicrystal's. The values in PBEsol and RPBE are single points on r²SCAN's structures, scaled evenly to each method's own bulk volume. The bicrystal's mesh has 48 k-points, a Gaussian smearing of 0.15 eV is extrapolated to none, and the smooth cutoff's middle is 450 eV in r²SCAN, 450 eV in PBEsol and 450 eV in RPBE. The search for lower electronic states was on for these energies.", "search": "Potentials only proposed the structures. 769 trials, many with annealing, varied the grains' slide and the boundary's number of atoms, in one coincidence cell alone, at the crystal's own composition. Most ran on the learned potential NEP89, and the learned potential PET-MAD ranked the best. The first two searches, which were independent, ended on the same energy. r²SCAN relaxed 4 candidates, and this is the lowest that ended soundly, or the simplest within 0.003 J/m² plus 0.7% of it. The cut is the weakest that the potential found among 103 flat and wavy ones.", "lab_check": "Our energies of conducting compounds' boundaries have no lab check, as we found no usable measurement.", "our_tests": "These are of samples from all our crystals. Of 62 boundaries searched again, about three times as long and from other seeds, 4 fell by 3 to 5% in energy and no other by over 1%. In 30, grains 1.7 times as thick changed the energy by 1.3% on average (at most 6.5%), and the excess volume by 0.03 Å (10% of its mean). Relaxing 13 again, with no symmetry and the program's own tolerances and test for saddles, left 12 within 0.5%, while one grain of the other transformed. On six, VASP's r²SCAN was within 3% of our DFT code's in the work of separation, and in the energy within 4%, or 0.003 J/m² for a twin of 0.02.", "doubts": ["Its work of separation is an upper bound, as a larger repeat or a further search may find a weaker cut."], "geometry": {"disorientation_deg": 38.9, "lower_grain's_directions": {"x": "[1-10]", "y": "[11-2]"}, "r²SCAN_lattice_constants_A": [4.087, 4.087, 4.087], "in_series": ["the misorientation of the (114) twin, on other planes through [1-10], at 35.3° (the plane's inclination to (114))"]}, "boundary_energy_J_m2": {"r²SCAN": 0.876, "PBEsol": 0.834, "RPBE": 0.715}, "work_of_separation_J_m2": {"r²SCAN": 2.02, "PBEsol": 2.18, "RPBE": 1.69}, "agreement": "The methods agree on the sign of the boundary's energy, and span 18% of r²SCAN's value. The methods agree on the sign of the work of separation, and span 24% of r²SCAN's value.", "r²SCAN_form": {"about": "A bond joins unlike atoms within 3.61 Å, so any between like atoms go uncounted. An atom is disturbed if its nearest shells, of twelve or more atoms, lie, as a root mean square, over a tenth of the shortest bond from their places in either grain. A hole's radius is the distance from its middle to the nearest nucleus. Counts are for one boundary.", "excess_volume_A3_per_A2": 0.38, "repeat_in_coincidence_cells": 1, "repeat's_area_A2": 86.8, "the_boundary's_plane_is": "no mirror or glide plane", "disturbed_atoms_per_nm2": 27.7, "net_bonds_missing_per_nm2": 9.2, "bonds_cut_in_separation_per_nm2": 13.8, "shortest_distances_A": {"bicrystal": {"Al–Al": 2.68, "Al–Sc": 2.77, "Sc–Sc": 3.06}, "bulk": {"Al–Al": 2.89, "Al–Sc": 2.89, "Sc–Sc": 4.09}}, "roomiest_hole's_radius_A": {"bicrystal": 2.18, "bulk": 2.04}}, "r²SCAN_sites": {"about": "The 12 most disturbed of the boundary's unlike sites, and then the bulk's.", "columns": ["element", "height_over_the_boundary_A", "in_each_repeat", "bonds", "shortest_bond_A", "mean_bond_A", "voronoi_volume_A3", "bader_charge_e"], "rows": [["Al", -1.13, 1, 4, 2.88, 2.93, 18.9, -0.53], ["Al", -0.3, 2, 5, 2.91, 3.14, 20.0, -0.39], ["Al", 1.49, 2, 3, 3.0, 3.04, 18.6, -0.28], ["Sc", -1.25, 1, 11, 2.81, 2.86, 17.2, 1.25], ["Sc", -1.15, 1, 10, 2.84, 2.94, 19.2, 1.28], ["Al", -1.17, 1, 3, 2.8, 2.86, 16.8, -0.42], ["Sc", 0.94, 1, 10, 2.77, 2.84, 17.9, 1.25], ["Al", 1.08, 1, 4, 2.86, 2.89, 17.0, -0.55], ["Al", -1.12, 2, 4, 2.77, 2.87, 17.3, -0.61], ["Al", 1.0, 2, 3, 2.81, 2.82, 16.9, -0.5], ["Sc", 1.72, 1, 10, 2.84, 2.89, 18.2, 1.25], ["Al", -1.1, 2, 3, 2.88, 2.89, 17.2, -0.33], ["Sc", "bulk", null, 12, 2.89, 2.89, 17.1, 1.26], ["Al", "bulk", null, 4, 2.89, 2.89, 17.1, -0.42]]}, "r²SCAN_other_forms": [{"repeat_in_coincidence_cells": 1, "boundary_energy_J_m2": 0.924, "excess_volume_A3_per_A2": 0.29}, {"repeat_in_coincidence_cells": 1, "boundary_energy_J_m2": 0.995, "excess_volume_A3_per_A2": 0.3}], "r²SCAN_structure": {"about": "The relaxed bicrystal, in Cartesian Å. One boundary lies at z = 14.93, and the other at about -1.", "cell": [[5.779, 0.0, 0.0], [2.89, 15.015, 0.0], [0.0, 3.204, 29.855]], "atoms": ["Sc 7.22 14.18 1.94", "Sc 1.44 4.14 1.95", "Al 5.78 6.71 1.96", "Al 2.89 6.71 1.96", "Al 7.22 9.17 2.00", "Al 4.33 4.19 2.02", "Al 5.75 1.66 2.04", "Al 2.92 1.66 2.04", "Al 4.33 14.20 2.06", "Sc 4.33 9.21 2.07", "Al 5.79 11.68 2.10", "Al 2.88 11.68 2.10", "Al 1.44 5.84 4.35", "Al 5.77 3.34 4.36", "Al 2.90 3.34 4.36", "Sc 4.33 5.85 4.36", "Al 4.33 0.83 4.39", "Al 5.79 8.34 4.40", "Al 2.88 8.34 4.40", "Sc 1.44 0.84 4.40", "Al 2.89 13.35 4.40", "Al 5.78 13.35 4.40", "Sc 7.22 10.83 4.43", "Al 4.33 10.85 4.43", "Al 5.78 5.01 6.73", "Al 2.89 5.01 6.73", "Sc 4.33 2.51 6.74", "Al 1.44 2.51 6.74", "Al 2.89 15.02 6.76", "Al 5.78 15.02 6.76", "Al 4.33 7.51 6.76", "Sc 1.44 7.51 6.76", "Al 7.22 12.51 6.78", "Sc 4.33 12.51 6.78", "Al 2.89 10.01 6.79", "Al 5.78 10.01 6.79", "Al 4.33 4.17 9.08", "Sc 1.44 4.18 9.09", "Al 5.78 1.67 9.12", "Al 2.89 1.67 9.12", "Al 2.88 6.68 9.12", "Al 5.79 6.68 9.12", "Sc 7.22 14.18 9.12", "Al 4.33 14.19 9.13", "Sc 4.33 9.16 9.15", "Al 2.90 11.68 9.16", "Al 5.77 11.68 9.16", "Al 7.22 9.17 9.17", "Al 2.88 3.33 11.41", "Al 5.79 3.33 11.41", "Sc 4.33 5.80 11.45", "Al 7.22 15.83 11.45", "Al 2.92 13.36 11.47", "Al 5.75 13.36 11.47", "Al 4.33 10.82 11.50", "Al 1.44 5.84 11.51", "Al 2.89 8.30 11.55", "Al 5.78 8.30 11.55", "Sc 7.22 10.88 11.57", "Sc 4.33 15.85 11.57", "Sc 4.33 2.53 13.67", "Al 1.44 2.58 13.76", "Sc 4.33 12.52 13.78", "Al 7.22 12.89 13.80", "Al 2.99 9.89 13.80", "Al 5.68 9.89 13.80", "Al 2.90 5.04 13.83", "Al 5.77 5.04 13.83", "Al 4.33 7.44 14.00", "Sc 1.44 7.52 14.06", "Al 2.92 15.22 14.63", "Al 5.75 15.22 14.63", "Sc 7.22 10.89 15.87", "Al 5.79 3.35 15.93", "Al 2.87 3.35 15.93", "Al 4.33 10.73 16.01", "Al 5.81 6.09 16.42", "Al 2.86 6.09 16.42", "Al 7.22 13.59 16.57", "Sc 4.33 13.57 16.65", "Al 2.87 8.74 17.16", "Al 5.80 8.74 17.16", "Sc 7.22 16.31 17.26", "Al 4.33 16.34 17.31", "Al 4.33 4.14 18.15", "Al 5.80 11.64 18.19", "Al 2.87 11.64 18.19", "Sc 1.44 4.11 18.22", "Al 1.44 6.90 18.87", "Sc 4.33 6.90 18.90", "Al 5.78 14.42 18.95", "Al 2.89 14.42 18.95", "Al 4.33 9.65 19.68", "Sc 7.22 9.65 19.68", "Al 2.89 2.14 19.71", "Al 5.78 2.14 19.71", "Al 5.77 4.96 20.50", "Al 2.90 4.96 20.50", "Sc 4.33 12.44 20.52", "Al 7.22 12.44 20.53", "Al 5.77 7.74 21.28", "Al 2.89 7.74 21.28", "Al 4.33 15.23 21.31", "Sc 7.22 15.23 21.31", "Sc 1.44 2.99 22.06", "Al 4.33 2.99 22.07", "Al 2.89 10.48 22.09", "Al 5.77 10.48 22.09", "Al 1.44 5.78 22.84", "Sc 4.33 5.78 22.85", "Al 2.90 13.26 22.87", "Al 5.77 13.26 22.87", "Al 5.78 16.08 23.67", "Al 2.89 16.08 23.67", "Sc 1.44 8.57 23.69", "Al 4.33 8.56 23.69", "Al 2.89 3.80 24.43", "Al 5.78 3.80 24.43", "Sc 4.33 11.32 24.47", "Al 7.22 11.32 24.51", "Sc 7.22 14.11 25.15", "Al 2.87 6.58 25.18", "Al 5.80 6.58 25.18", "Al 4.33 14.08 25.22", "Al 7.22 16.90 26.06", "Sc 4.33 16.93 26.11", "Al 5.80 9.48 26.21", "Al 2.87 9.48 26.21", "Sc 4.33 4.64 26.72", "Al 1.44 4.63 26.80", "Al 2.86 12.13 26.95", "Al 5.81 12.13 26.95", "Al 4.33 7.49 27.36", "Al 2.87 14.87 27.44", "Al 5.79 14.87 27.44", "Sc 1.44 7.33 27.50", "Al 8.64 18.01 28.75", "Al 5.81 18.01 28.75", "Sc 7.22 10.70 29.31", "Al 4.33 10.78 29.37", "Al 5.77 13.18 29.55", "Al 2.90 13.18 29.55", "Al 5.68 8.33 29.57", "Al 2.99 8.33 29.57", "Al 1.44 5.33 29.57", "Sc 4.33 5.70 29.59", "Al 7.22 15.63 29.61", "Sc 4.33 15.69 29.70"]}, "run_times": ["search for the boundary's low forms, on the learned potential NEP89 (in LAMMPS) and the learned potential PET-MAD, 2 runs: 534 to 544 s each on 16 vCPUs (AMD EPYC).", "r²SCAN relaxation of the bulk, in our DFT code (4 atoms): 14 s on 16 vCPUs (AMD EPYC).", "r²SCAN relaxation of one form of the boundary, with single points of it and of the perfect crystal, in our DFT code, 3 runs (136 to 148 atoms): 363 to 575 s each on 32 vCPUs (Intel Xeon).", "r²SCAN relaxation of one form of the boundary, with single points of it and of the perfect crystal, in our DFT code (128 atoms): 510 s on 16 vCPUs (Intel Xeon).", "r²SCAN single points of the bicrystal and the perfect crystal, in our DFT code, 3 runs (128 to 148 atoms): 603 to 2,668 s each on 32 vCPUs (AMD EPYC, Intel Xeon).", "search for the weakest cut, on the learned potential PET-MAD (148 atoms): 222 s on 16 vCPUs (AMD EPYC).", "r²SCAN relaxation and single point of the cleaved cell, in our DFT code (148 atoms): 762 s on 32 vCPUs (AMD EPYC).", "PBEsol relaxation of the bulk, in our DFT code (4 atoms): 10 s on 16 vCPUs (AMD EPYC).", "PBEsol single points of the bicrystal and the perfect crystal, in our DFT code (148 atoms): 646 s on 32 vCPUs (AMD EPYC).", "PBEsol single point of the cleaved cell, in our DFT code (148 atoms): 449 s on 32 vCPUs (Intel Xeon).", "RPBE relaxation of the bulk, in our DFT code (4 atoms): 14 s on 16 vCPUs (AMD EPYC).", "RPBE single points of the bicrystal and the perfect crystal, in our DFT code (148 atoms): 375 s on 32 vCPUs (AMD EPYC).", "RPBE single point of the cleaved cell, in our DFT code (148 atoms): 580 s on 32 vCPUs (Intel Xeon)."]}